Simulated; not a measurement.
{"film": "amorphous In–Ga–Zn oxide (In:Ga:Zn = 5:1:3)", "defect": "an oxygen vacancy", "series": "Oxygen vacancies in amorphous In–Ga–Zn oxide (In:Ga:Zn = 5:1:3), from site to site", "method": "Plane-wave PAW DFT in our DFT code, at the one k-point (¼, ¼, ¼) and at the film's own fixed lattice. r²SCAN found the structures, with the middle of a smooth cutoff at 330 eV in the searches and then at 540 eV. HSE06, DD-PBE0 and HISS are single points at those structures, at 510 eV. DD-PBE0 has 1/ε∞ = 0.255 of exact exchange, by the film's calculated ε∞, and HISS is a double range-separated hybrid. An even number of electrons was relaxed without spin, and then tested for a lower magnetic state in r²SCAN, but in the hybrids only at saddles with a narrow gap. \"HSE06, relaxed\" is no single point, but has each structure converged again in HSE06. At each charge DFT relaxed starting structures about the site, and for a full shell that stayed there a learned potential proposed more. The lowest form at the site was taken, which needn't be the lowest in the cell. Where hops were searched, it then settled, step by step, into any lower minimum that it reaches with its electrons kept, either over less than 0.2 eV or, if that minimum is no hop away, by a way no higher than its lowest hop. Values are for the settled form unless they say otherwise. A vacancy lies at that O site of the perfect film which is left over when all O are matched to those by the least movement, so it can move while trapped electrons stay on some of the same metals. An ionised one often settles at another site, and its main level then includes that move. Annealing, which wasn't done, would let an ionised one find lower sites and the glass close up further about it, and so raise its levels. A hop moves an O or H by over 1.5 Å to another site, or changes what an H is bonded to. It keeps any trapped electrons at every minimum and saddle on its way, and in r²SCAN has a barrier back of at least 0.15 eV. Its barrier is r²SCAN's highest saddle over the start, with no zero-point energy or correction for images. Where it has several, those within 0.1 eV of that one were tested too, and some lower ones, as where its prefactor is large. Its rate adds the waiting time over any of them that lengthens the wait by a quarter or more in some method. An untested one may still be the slowest. A rate is along that one way, and counts no time in any minimum but the start. A hop's end may fall further. A single hop may be undone, so these aren't the activation energies of diffusion. Climbing-image nudged elastic bands (NEBs) ran towards the likeliest neighbouring minima. A saddle was sought at each hump, and any that converged was relaxed down both sides, until saddles, or NEBs with no hump, joined the two ends, or a few rounds had run. The lowest hops found are given, with each sort of end in turn. Rates are from harmonic transition-state theory with quantum modes and no thermal expansion, times Skodje and Truhlar's tunnelling factor for a parabolic barrier. A prefactor is one saddle's rate divided by exp(−barrier/kT), so it includes the zero-point energy, which the barrier leaves out. Every method's rate has r²SCAN's prefactor, in which any other mode within 15 cm⁻¹ of zero counts as 15. The modes are the whole cell's, at the lower cutoff. Structures and charges are r²SCAN's. In, Ga and Zn count as bonded to O within 2.65, 2.35 and 2.5 Å, and to H within 2.45, 2.2 and 2.25. A bond to O is broken or made if it passes that by 0.15 Å on both sides. Coordinates are in Å from the O, the vacant site, the H or the middle of two H.", "film's_making": "The film is modelled by 6 cubic, periodic and stoichiometric cells of 168 atoms, with no surface and no hydrogen of their own. A learned potential cooled each from a melt, at 10 K/ps from 1,900 to 700 K, at no pressure. 2 more of this film's cells were dropped for beginning to crystallise. r²SCAN relaxed the cells to zero pressure, though a cube keeps a shear stress of about 1 GPa, and aged them: it put a vacancy (neutral, and +2) or a proton at each O, or a hydride beside each metal atom, relaxed, undid that and relaxed again, and kept any form that was over 0.04 eV lower with no O–O or metal–metal bond. A wider search can still find lower ones. A sputtered or ALD film isn't made so, and its structure may differ.", "known_errors": "At 34 sites r²SCAN's search was repeated with twice the effort and another seed. Of their 50 lowest barriers, 37 stayed within 0.05 eV. The rest moved by a median of 24%, and three several-fold, mostly as the defect began in another form. At the full cutoff and with opposite finite differences, 12 hops' r²SCAN prefactors moved by 0.08 of a decade (root mean square; 20%), but the harmonic approximation itself wasn't tested. Converged again in cells eight times as large, in r²SCAN at the lower cutoff, 61 barriers moved by 0.10 eV (root mean square; 12% of their mean), and most where the defect rearranges the film widely. Nine more had saddles whose filled level lay over r²SCAN's conduction edge or within 0.3 eV of it, and at least four of those ionised. Even with their electrons kept at the defect, the nine fell by 25% on average (17% in HSE06 at those structures), and two by over 75%. At the same structures, 31 r²SCAN barriers differed in VASP by 0.05 eV (root mean square; 6%). Against the RPA at the same structures, 36 barriers of defects with H were on average 12% lower in r²SCAN, and 7 to 8% in HSE06 and DD-PBE0, while HISS's scattered by 12%. For 24 of bare vacancies, the root mean square difference was 5% in HSE06 and DD-PBE0, 10% in r²SCAN and 14% in HISS. ", "lab_check": "We found no measured barrier or rate that is known to be this defect's, so these values are unchecked. Models of films' anneals and transistors' drift that were built on like calculations have missed their tests against measurements.", "cell": {"atoms": "In40 Ga8 Zn24 O96", "side_Å": 12.89, "film's_density_g/cm³": 6.31}, "site": "cell 6, site 143 (In2Zn2), an O that was chosen at random, apart from its cell's others, but its defect then led to a lower form of the cell, in which it needn't be a typical one", "charges": [{"charge": "+2", "start": {"vacant_O_site_in_the_perfect_film": {"its_metals_(and_how_many_O_each_has)": "Zn at 2.03 Å (4 O), In at 2.12 Å (5 O), In at 2.18 Å (6 O), Zn at 2.31 Å (5 O)", "Bader_charge_e": -1.27, "electron's_potential_energy_over_the_mean_at_O_eV": 0.46}}, "search": "11 relaxations at neighbouring places, 17 NEBs and 14 saddles", "hops": [{"hop": "the vacancy moves", "saddles_on_the_way": 2, "at_the_highest": "a rearrangement on the way", "film's_change": {"furthest_move": "O by 3.54 Å", "move_over_0.5_Å": "9 O and 1 Zn", "bonds_broken": "6 In–O, 2 Ga–O and 3 Zn–O", "bonds_made": "3 In–O, 1 Ga–O and 2 Zn–O"}, "saddle": {"its_unstable_mode_moves_most": "O", "moving_O's_metals": "Zn at 1.93 Å (3 O), Zn at 1.98 Å (4 O), In at 2.14 Å (5 O)", "atoms_within_3.5_Å_of_the_moving_O_xyz": "O 0.00 0.00 0.00; Zn 0.82 -1.69 0.44; Zn 0.89 1.59 0.79; In -1.97 0.34 0.77; Ga 1.24 -0.44 -2.08; O 2.29 -1.40 -0.68; O -0.96 2.19 1.47; O -0.35 0.40 -2.90; O -2.64 -1.30 -0.48; O 2.11 0.72 2.05; O -2.49 1.64 -0.87; In -2.27 -0.15 -2.16; O -0.15 -3.26 0.84", "imaginary_wavenumber_cm⁻¹": 56}, "end": {"metals_about_the_emptied_site": "In3Zn"}, "end_over_the_start_eV": {"r²SCAN": -0.72, "HSE06": -0.85, "DD-PBE0": -0.86, "HISS": -1.06, "HSE06, relaxed": -0.85}, "barrier_eV": {"r²SCAN": 0.81, "HSE06": 0.78, "DD-PBE0": 0.78, "HISS": 0.77, "HSE06, relaxed": 0.78}, "barrier's_range_across_methods": {"eV": 0.05, "percent_of_their_mean": 6}, "zero-point_change_eV": 0.02, "rates": {"100 °C": {"prefactor_THz": 3.2, "log10_of_the_rate_per_second": {"r²SCAN": 1.5, "HSE06": 1.9, "DD-PBE0": 1.9, "HISS": 2.2, "HSE06, relaxed": 1.9}, "range_in_decades": 0.6}, "250 °C": {"prefactor_THz": 3.7, "log10_of_the_rate_per_second": {"r²SCAN": 4.7, "HSE06": 5.0, "DD-PBE0": 5.0, "HISS": 5.2, "HSE06, relaxed": 5.0}, "range_in_decades": 0.4}, "400 °C": {"prefactor_THz": 3.9, "log10_of_the_rate_per_second": {"r²SCAN": 6.5, "HSE06": 6.7, "DD-PBE0": 6.7, "HISS": 6.9, "HSE06, relaxed": 6.7}, "range_in_decades": 0.3}}}, {"hop": "the vacancy moves", "saddles_on_the_way": 3, "film's_change": {"furthest_move": "O by 2.55 Å", "move_over_0.5_Å": "13 O, 1 Ga, 2 Zn and 3 In", "bonds_broken": "6 In–O, 2 Ga–O and 6 Zn–O", "bonds_made": "5 In–O, 1 Ga–O and 3 Zn–O"}, "saddle": {"its_unstable_mode_moves_most": "O", "moving_O's_metals": "In at 1.95 Å (5 O), In at 2.02 Å (5 O)", "atoms_within_3.5_Å_of_the_moving_O_xyz": "O 0.00 0.00 0.00; In 0.77 0.26 -1.77; In -0.96 1.16 1.35; O -1.33 -0.89 2.03; Ga -1.09 -2.40 0.98; O 0.23 -2.92 -0.15; O 1.87 2.11 -1.25; O -2.38 2.18 0.05; O 0.04 -1.38 -2.94; O 0.56 2.65 1.82", "imaginary_wavenumber_cm⁻¹": 89}, "end": {"metals_about_the_emptied_site": "In2GaZn"}, "end_over_the_start_eV": {"r²SCAN": 0.67, "HSE06": 0.92, "DD-PBE0": 0.93, "HISS": 1.3, "HSE06, relaxed": 0.88}, "barrier_eV": {"r²SCAN": 1.06, "HSE06": 1.12, "DD-PBE0": 1.12, "HISS": 1.29, "HSE06, relaxed": 1.11}, "barrier's_range_across_methods": {"eV": 0.23, "percent_of_their_mean": 20}, "zero-point_change_eV": -0.06, "rates": {"100 °C": {"prefactor_THz": 1100.0, "log10_of_the_rate_per_second": {"r²SCAN": 0.7, "HSE06": -0.1, "DD-PBE0": -0.2, "HISS": -2.4, "HSE06, relaxed": 0.0}, "range_in_decades": 3.1}, "250 °C": {"prefactor_THz": 920.0, "log10_of_the_rate_per_second": {"r²SCAN": 4.8, "HSE06": 4.2, "DD-PBE0": 4.1, "HISS": 2.5, "HSE06, relaxed": 4.3}, "range_in_decades": 2.2}, "400 °C": {"prefactor_THz": 870.0, "log10_of_the_rate_per_second": {"r²SCAN": 7.0, "HSE06": 6.5, "DD-PBE0": 6.5, "HISS": 5.3, "HSE06, relaxed": 6.6}, "range_in_decades": 1.7}}, "notes": ["In HISS there is little or no barrier back, so the end wouldn't last."]}, {"hop": "the vacancy moves", "saddles_on_the_way": 2, "film's_change": {"furthest_move": "O by 2.20 Å", "move_over_0.5_Å": "7 O, 1 Zn and 1 In", "bonds_broken": "3 In–O, 1 Ga–O and 4 Zn–O", "bonds_made": "2 In–O and 3 Zn–O"}, "saddle": {"its_unstable_mode_moves_most": "O", "moving_O's_metals": "Zn at 2.00 Å (4 O), In at 2.21 Å (5 O), Zn at 2.26 Å (5 O), Zn at 2.38 Å (4 O), In at 2.65 Å (5 O)", "atoms_within_3.5_Å_of_the_moving_O_xyz": "O 0.00 0.00 0.00; Zn 0.92 1.27 1.24; In -0.46 -2.03 0.75; Zn -0.60 -0.52 -2.12; Zn -2.07 1.17 -0.03; In 2.47 -0.66 -0.68; O -1.49 -2.35 -0.99; O 1.11 -1.73 2.12; O 2.75 0.45 1.15; O -2.55 0.20 -1.60; O -0.12 1.30 -2.77; O 1.02 2.92 0.07; O 1.73 -1.40 -2.47; In 1.53 2.34 -2.00", "imaginary_wavenumber_cm⁻¹": 136}, "end": {"metals_about_the_emptied_site": "In2Zn2"}, "end_over_the_start_eV": {"r²SCAN": 0.91, "HSE06": 0.89, "DD-PBE0": 0.89, "HISS": 0.92, "HSE06, relaxed": 0.88}, "barrier_eV": {"r²SCAN": 1.24, "HSE06": 1.28, "DD-PBE0": 1.29, "HISS": 1.4, "HSE06, relaxed": 1.28}, "barrier's_range_across_methods": {"eV": 0.16, "percent_of_their_mean": 12}, "zero-point_change_eV": -0.05, "rates": {"100 °C": {"prefactor_THz": 470.0, "log10_of_the_rate_per_second": {"r²SCAN": -2.1, "HSE06": -2.7, "DD-PBE0": -2.8, "HISS": -4.3, "HSE06, relaxed": -2.6}, "range_in_decades": 2.2}, "250 °C": {"prefactor_THz": 420.0, "log10_of_the_rate_per_second": {"r²SCAN": 2.7, "HSE06": 2.3, "DD-PBE0": 2.2, "HISS": 1.1, "HSE06, relaxed": 2.3}, "range_in_decades": 1.5}, "400 °C": {"prefactor_THz": 410.0, "log10_of_the_rate_per_second": {"r²SCAN": 5.3, "HSE06": 5.0, "DD-PBE0": 4.9, "HISS": 4.1, "HSE06, relaxed": 5.0}, "range_in_decades": 1.2}}}]}], "note_on_the_runs": "A run of rough relaxations has up to four, with the time of all and the steps of the longest.", "run_times": ["rough r²SCAN relaxations of a search, in our DFT code, 14 runs (167 atoms): 70 to 532 s each on 8 vCPUs (AMD EPYC).", "rough r²SCAN bands, with their saddles and descents, in our DFT code, 72 runs (167 atoms): 108 to 2,519 s each on 8 vCPUs (AMD EPYC, Intel Xeon).", "r²SCAN saddle search and single point, in our DFT code, 3 runs (167 atoms): 270 to 311 s each on 8 vCPUs (AMD EPYC).", "single points in HSE06, DD-PBE0, HISS, with the search for lower states, in our DFT code, 6 runs (167 atoms): 37 to 47 s each on one H200.", "HSE06 saddle search and single point, in our DFT code, 3 runs (167 atoms): 26 to 37 s each on one H200.", "r²SCAN relaxation and single point, in our DFT code, 4 runs (167 atoms): 198 to 475 s each on 8 vCPUs (AMD EPYC, Intel Xeon).", "HSE06 relaxation and single point, in our DFT code, 3 runs (167 atoms): 20 s each on one H200.", "the whole cell's rough r²SCAN force constants, by finite differences, in our DFT code, 4 runs (167 atoms): 165 to 175 s each on one H200."]}